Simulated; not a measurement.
{"formula": "LaCu6Al5", "space_group": "Fddd", "property": "plasma frequency and Fermi velocity", "method": {"name": "r²SCAN", "program": "The DFT code and BoltzTraP2 26.3.1", "known_error": "In our tests on 28 metals, its plasma frequencies missed the measured ones by 13% in the median and were mostly too high, most of all in the magnets Fe and FeSn, at 1.7 and 2.6 times the measured."}, "notes": ["BoltzTraP2 interpolated the bands from 766 irreducible k-points. The sums over the Fermi surface are at 300 K, without spin–orbit coupling. The plasma frequency is Drude's, unscreened. All electrons are taken to have one mean free path λ, which isn't calculated. Correlations that make electrons heavier are left out."], "structure": {"origin_choice": 2, "cell": {"a": 6.608, "b": 14.378, "c": 14.941}, "sites": [["La", "8a", 0.125, 0.125, 0.125], ["Cu", "16d", 0.5, 0.5, 0.5], ["Cu", "32h", 0.0635, 0.0392, 0.3372], ["Al", "8b", 0.125, 0.125, 0.625], ["Al", "32h", 0.0702, 0.3322, 0.0391]], "relaxed_in": "r²SCAN", "starting_structure": "a guess, made by putting other elements into another crystal's structure, and relaxing or resizing it with learned potentials"}, "values": {"plasma_frequency_eV": 3.57, "rms_fermi_velocity_1e5_m_per_s": 6.04, "resistivity_times_mean_free_path_1e-16_ohm_m2": 24.4, "lowest_plasma_frequency_eV": 3.23, "highest_plasma_frequency_eV": 3.93, "resistivity_times_mean_free_path_along_best_axis_1e-16_ohm_m2": 19.7, "resistivity_times_mean_free_path_along_worst_axis_1e-16_ohm_m2": 29.1}, "ground_state": {"method": "r²SCAN", "program": "dft", "energy_above_hull_meV_per_atom": 0, "magnetic_order": "none"}, "notes_on_the_results": {"notes": ["The plasma frequency is 3.93 eV along b, 3.52 along c and 3.23 along a, with a root mean square of 3.57. On their own k-mesh, these sums have 0.20 states per eV and atom at the Fermi level.", "The resistivity times λ is 19.7 × 10⁻¹⁶ Ω m² along b, 26.5 along c and 29.1 along a, with a harmonic mean of 24.4."]}, "run_times": {"this_property": ["r²SCAN single point with band energies, 8 runs (24 atoms, 160 k-points): from 13 s (bands at 57 k-points) to 2.5 min (bands at 320 k-points) on 16 vCPUs, summing to 7.0 min.", "BoltzTraP2, band interpolation and Boltzmann transport, 4 runs (24 atoms, 7 bands): from 5 s (57 irreducible k-points) to 9 s (766 irreducible k-points) on 4 vCPUs (AMD EPYC), summing to 26 s.", "Together these used 1.9 vCPU-hours."]}}